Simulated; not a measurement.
{"material": "P-4m2 AlInAs₂(112) [zincblende (110)] on Ia-3 Lu₂O₃(110)", "family": "junctions of semiconductors and insulators", "design": {"substrate": "Lu2O3", "film": "AlInAs2", "fit": 1}, "method": "One abrupt interface between two stoichiometric slabs in vacuum, at 0 K, with the film strained to the substrate. Indices are on the axes of each space group's standard setting. Each crystal was relaxed beforehand in r²SCAN+rVV10 in VASP. The learned potential PET-MAD ranked its faces and endings, and with D3 chose the arrangement, and but for magnetic metals and some other magnets set the film's thinning and inner displacements and each slab's far face, which DFT holds as they are. r²SCAN+rVV10 in our DFT code (PAW, 480 eV, dipole correction) relaxed up to 6 Å on each side of the interface, and the same atoms of each slab alone, for up to three pairs of endings. The values are those of the pair with the highest work of separation less the cost of its two cuts, which is the potential's less what the bare slabs gain in DFT. Band edges are those of the unstrained bulk crystals in HSE06, plus any spin–orbit shift from r²SCAN in VASP, lined up by the atoms' potentials in each slab's middle, and followed to the interface along any field there.", "check_against_measurements": {"summary": "The valence offsets were compared with published measurements on 103 pairs, whatever face was measured, and the conduction offsets on 40, many of them derived from measured gaps. They were 0.91 and 0.93 eV off (root mean square). Half of the valence offsets were within 0.38 eV, but 19 missed by over 1 eV, and the worst by 3.9 eV. Sorted afterwards, those with a face that is said to be made neutral by a partly filled plane, or with a warning of a field, did no better than predicting no change, and those with a gap of over 6 eV were about 1.2 eV off. The work and the dipole are unchecked. About a fifth of the library was added after this comparison: most of its magnets, ordered alloys and semimetals, every crystal of over 24 atoms, and those with Pr, Nd or a noble gas.", "properties": {"valence offset": {"bar": "missed, with a mean error in a change of 0.92 eV, against a bar of 0.35 and 1.76 for predicting no change", "least_change_taken_as_resolved": "0.95 eV"}, "conduction offset": {"bar": "missed, with a mean error in a change of 0.70 eV, against a bar of 0.35 and 1.42 for predicting no change", "least_change_taken_as_resolved": "0.95 eV"}}}, "warnings": ["The 4f electrons of Lu are held in the core, as for a trivalent atom, by pslibrary's PAW files with an added f projector that was set by agreement with VASP.", "Only those faces of Lu₂O₃ that have small cells were tried, so it may have one of lower energy.", "AlInAs₂ is a small ordered cell, which stands for a crystal whose mixed atoms are usually disordered. Its gap and band edges may differ from a random one's by a few tenths of an eV.", "Nothing tests how far the two crystals would react in time, or whether this interface could be grown. Other faces, endings or oxygen contents can give very different values."], "caution": "Some of these results are doubtful; see the notes after them.", "substrate": {"formula": "Lu2O3", "space_group": "Ia-3", "face": "(110)", "cells_in_the_ending": 1, "outer_planes_before_relaxing": "LuO₃, Lu₃O₂ at 0.4 Å, O at 0.6 Å, Lu₃O₃ at 2.0 Å", "on_the_relaxed_bare_face": "each element's outermost atom lies at a depth of 0.0 Å for O and 0.2 Å for Lu", "hse06_gap_eV": 5.72, "r2scan_rvv10_gap_without_spin_orbit_coupling_eV": 4.64, "spin_orbit_coupling_included": true, "bare_ionisation_energy_eV": 6.21, "bare_electron_affinity_eV": 0.5}, "film": {"formula": "AlInAs2", "space_group": "P-4m2", "face": "(112)", "cells_in_the_ending": 1, "outer_planes_before_relaxing": "AlInAs₂, AlInAs₂ at 2.2 Å", "on_the_relaxed_bare_face": "each element's outermost atom lies at a depth of 0.0 Å for As, 0.7 Å for In and 0.8 Å for Al", "note": "The lattice lengths are the unstrained crystal's, and the bare levels the strained film's.", "hse06_gap_eV": 1.4, "r2scan_rvv10_gap_without_spin_orbit_coupling_eV": 1.22, "spin_orbit_coupling_included": true, "bare_ionisation_energy_eV": 5.37, "bare_electron_affinity_eV": 3.98}, "fit": "3 cells of AlInAs₂(112) on 2 of Lu₂O₃(110), with [20-1] along [001], in 148.3 Å² and 332 atoms; the film is strained by +1.0% and +0.6% in the plane and −0.5% along its normal", "values": {"valence_offset_eV": 2.39, "conduction_offset_eV": -1.93, "work_of_separation_J_per_m2": 0.82, "shortest_distance_across_A": 1.75, "interface_dipole_eV": 1.55, "alignment": "straddling (type I), with the lower conduction edge in AlInAs₂ and the higher valence edge in AlInAs₂"}, "standard_errors": {"valence_offset_eV": 0.03, "conduction_offset_eV": 0.03, "interface_dipole_eV": 0.13, "shortest_distance_across_A": 0.03}, "definitions": {"valence_offset_eV": "The film's valence edge less the substrate's.", "conduction_offset_eV": "The film's conduction edge less the substrate's.", "work_of_separation_J_per_m2": "The energy to part the interface into two relaxed slabs, with the film still strained.", "shortest_distance_across_A": "The shortest distance between an atom of the substrate and one of the film.", "interface_dipole_eV": "How far joining raises the film's levels against the substrate's, from where a common vacuum level puts them.", "standard_errors": "Rough allowances for tied endings, a field in a slab, charge in r²SCAN's bands or a semimetal's gap on the k-mesh. They aren't statistical, and leave out the method's own error."}, "search": ["the learned potential PET-MAD, with D3's dispersion, relaxed 64 placings of 2 pairs of endings, and has a work of separation of 0.88 J/m² for this one", "Lu₂O₃ ends, before relaxing and in one cell of its face, in LuO₃, Lu₃O₂ at 0.4 Å, O at 0.6 Å, Lu₃O₃ at 2.0 Å", "AlInAs₂ ends, before relaxing and in one cell of its face, in AlInAs₂, AlInAs₂ at 2.2 Å", "AlInAs₂'s indices are on its ordered cell's axes, and its (112) is the (110) face of its parent zincblende"], "other_endings": ["in the same DFT with Lu₂O₃ ending in Lu₃O₃, LuO₃ at 0.4 Å, LuO₃ at 1.8 Å, Lu₃O₂ at 2.2 Å, which ranks 0.00 J/m² behind: valence offset +2.44 eV, conduction offset −1.88 eV, dipole +1.81 eV and work of separation 0.81 J/m², with a bare ionisation energy of 6.01 eV for Lu₂O₃ and Al–O nearest across (its joined cell's furthest atom, of O, moved 0.93 Å)", "another pair of endings ties with the first, in this ranking or in the potential's alone, so its values could have come first"], "bonding": "shortest distance across 1.75 Å (Al–O, the film's atom first); contacts within 1.17 times their covalent radii and 0.7 Å of both atoms' shortest: Al–O 1.3 per nm² at 1.75–1.79 Å, In–O 0.7 per nm² at 2.21 Å, As–Lu 5.4 per nm² at 2.80–3.51 Å, Al–Lu 0.7 per nm² at 3.32 Å, In–Lu 0.7 per nm² at 3.47 Å", "structure": {"cell_A": [[5.912, 8.36, 0.0], [-11.824, 8.36, 0.0], [0.0, 0.0, 53.76]], "symbols": "Lu O O O Lu Lu O O O Lu O Lu O O Lu Lu O O Lu O Lu O O O Lu Lu O O O Lu O Lu O O Lu Lu O O Lu O Lu O O O Lu Lu O O O Lu O Lu O O Lu Lu O O Lu O Lu O O O Lu Lu O O O Lu O Lu O O Lu Lu O O Lu O Lu O O O Lu Lu O O O Lu O Lu O O Lu Lu O O Lu O Lu O O O Lu Lu O O O Lu O Lu O O Lu Lu O O Lu O Lu O O O Lu Lu O O O Lu O Lu O O Lu Lu O O Lu O Lu O O O Lu Lu O O O Lu O Lu O O Lu Lu O O Lu O Lu O O O Lu Lu O O O Lu O Lu O O Lu Lu O O Lu O Lu O O O Lu Lu O O O Lu O Lu O O Lu Lu O O Lu O As In Al As As In Al As As In Al As As In Al As As In Al As As In Al As As In Al As As In Al As As In Al As As In Al As As In Al As As In Al As As In Al As As In Al As As In Al As As In Al As As In Al As As In Al As As In Al As As In Al As As In Al As As In Al As As In Al As As In Al As As In Al As As In Al As As In Al As As In Al As As In Al As As In Al As As In Al As As In Al As As In Al As", "substrate_atoms": 200, "positions_from_the_learned_potential_A": [[1.67, 4.94, 6.93], [5.23, 7.74, 6.86], [-6.86, 9.11, 6.86], [-8.02, 13.32, 6.94], [-7.61, 11.17, 7.13], [-1.71, 7.02, 7.15], [-5.55, 11.52, 7.25], [1.95, 2.93, 7.2], [-0.44, 5.33, 7.03], [-4.77, 9.49, 7.31], [-0.74, 8.27, 8.47], [4.24, 6.38, 8.44], [1.95, 6.17, 8.6], [-0.46, 2.19, 8.76], [-4.39, 12.5, 8.69], [-7.42, 8.33, 8.77], [-5.45, 14.47, 8.87], [-7.92, 10.46, 9.12], [-10.19, 10.31, 9.07], [-5.26, 8.45, 9.13], [-1.29, 7.15, 10.43], [-5.45, 11.51, 10.48], [-7.87, 13.8, 10.45], [-0.45, 5.08, 10.57], [1.68, 5.51, 10.67], [-4.26, 9.69, 10.64], [1.97, 3.37, 10.73], [0.81, 7.6, 10.82], [-11.0, 9.11, 10.83], [-7.57, 11.65, 10.88], [3.79, 8.36, 12.16], [-4.63, 12.68, 12.24], [-2.25, 6.5, 12.24], [-8.16, 10.13, 12.39], [4.43, 6.27, 12.48], [1.48, 2.09, 12.48], [-0.7, 2.41, 12.56], [2.25, 6.04, 12.71], [1.67, 8.22, 12.72], [-6.74, 12.55, 12.8], [-4.24, 9.27, 14.05], [2.12, 3.41, 14.12], [-0.83, 4.95, 14.13], [-10.85, 9.18, 14.21], [-1.67, 7.04, 14.29], [-7.59, 11.22, 14.29], [0.45, 7.46, 14.36], [4.94, 7.13, 14.44], [-6.36, 9.41, 14.45], [1.28, 5.36, 14.53], [-6.62, 12.45, 15.78], [1.28, 2.23, 15.86], [-3.93, 10.41, 15.86], [2.51, 6.41, 16.01], [-7.39, 8.36, 16.1], [-1.48, 4.18, 16.1], [-8.42, 10.31, 16.18], [-1.98, 6.31, 16.33], [-7.19, 14.49, 16.34], [0.7, 4.27, 16.42], [-7.19, 11.36, 17.67], [0.45, 7.31, 17.74], [-10.85, 9.59, 17.75], [-6.36, 9.26, 17.83], [-4.24, 9.68, 17.91], [1.67, 5.5, 17.91], [4.94, 7.54, 17.98], [-5.08, 11.78, 18.06], [-8.04, 13.31, 18.07], [-1.67, 7.45, 18.15], [0.86, 4.17, 19.47], [-7.59, 8.51, 19.53], [-8.14, 10.75, 19.56], [-5.23, 14.3, 19.66], [-10.36, 10.43, 19.8], [-7.4, 14.62, 19.73], [2.25, 6.58, 19.83], [-3.68, 10.18, 19.98], [-1.26, 4.06, 19.92], [-9.71, 8.35, 20.04], [1.72, 5.15, 21.42], [5.0, 7.62, 21.46], [-6.83, 9.18, 21.49], [-7.88, 13.39, 21.52], [-7.59, 11.23, 21.58], [-1.63, 7.1, 21.57], [-5.45, 11.6, 21.71], [-9.76, 11.28, 21.87], [-0.46, 5.25, 21.78], [-4.54, 9.53, 21.95], [-0.75, 8.44, 22.9], [4.26, 6.55, 23.13], [2.1, 6.44, 23.08], [-0.41, 2.2, 23.04], [-4.44, 12.52, 23.31], [1.39, 8.46, 23.41], [-5.59, 14.27, 23.27], [-8.18, 10.22, 24.28], [-10.25, 10.12, 23.6], [-5.22, 8.37, 23.53], [-1.29, 13.3, 6.93], [-3.64, 7.74, 6.86], [2.01, 9.11, 6.86], [-5.06, 4.96, 6.94], [1.26, 11.17, 7.13], [-4.66, 15.38, 7.15], [-2.59, 3.16, 7.25], [-1.0, 11.29, 7.2], [-3.39, 13.69, 7.03], [4.1, 9.49, 7.31], [-9.61, 8.27, 8.47], [-4.63, 6.38, 8.44], [-6.92, 6.17, 8.6], [-3.42, 10.55, 8.76], [-1.44, 4.14, 8.69], [1.44, 8.33, 8.77], [-2.49, 6.11, 8.87], [0.95, 10.46, 9.12], [-1.32, 10.31, 9.07], [3.61, 8.45, 9.13], [-4.24, 15.51, 10.43], [-2.5, 3.15, 10.48], [-4.91, 5.44, 10.45], [-3.4, 13.44, 10.57], [-7.19, 5.51, 10.67], [-1.3, 1.33, 10.64], [-0.98, 11.73, 10.73], [-8.06, 7.6, 10.82], [-2.14, 9.11, 10.83], [-4.62, 3.29, 10.88], [-5.08, 8.36, 12.16], [-1.67, 4.32, 12.24], [-5.21, 14.86, 12.24], [0.7, 10.13, 12.39], [-4.43, 6.27, 12.48], [-1.48, 10.45, 12.48], [-3.66, 10.77, 12.56], [-6.62, 6.04, 12.71], [-7.19, 8.22, 12.72], [-3.79, 4.18, 12.8], [-1.28, 0.91, 14.05], [-0.83, 11.77, 14.12], [-3.79, 13.31, 14.13], [-1.98, 9.18, 14.21], [-4.63, 15.4, 14.29], [1.28, 11.22, 14.29], [-8.42, 7.46, 14.36], [-3.93, 7.13, 14.44], [2.51, 9.41, 14.45], [-7.59, 5.36, 14.53], [-3.66, 4.09, 15.78], [-1.67, 10.59, 15.86], [-0.97, 2.05, 15.86], [-6.36, 6.41, 16.01], [1.48, 8.36, 16.1], [-4.43, 12.54, 16.1], [0.45, 10.31, 16.18], [-4.94, 14.68, 16.33], [-4.24, 6.13, 16.34], [-2.25, 12.63, 16.42], [1.67, 11.36, 17.67], [-8.42, 7.31, 17.74], [-1.98, 9.59, 17.75], [2.51, 9.26, 17.83], [-1.28, 1.32, 17.91], [-7.19, 5.5, 17.91], [-3.93, 7.54, 17.98], [-2.12, 3.41, 18.06], [-5.08, 4.95, 18.07], [-10.54, 7.45, 18.15], [-2.16, 12.55, 19.38], [1.28, 8.5, 19.5], [0.69, 10.67, 19.47], [-2.22, 5.95, 19.64], [-1.49, 10.46, 19.71], [-4.42, 6.27, 19.74], [-6.6, 6.62, 19.81], [-0.73, 1.84, 19.95], [-4.25, 12.38, 19.97], [-0.84, 8.34, 20.03], [-7.19, 5.12, 21.32], [-3.73, 7.51, 21.48], [2.1, 9.11, 21.42], [-4.93, 5.02, 21.45], [1.28, 11.25, 21.54], [-4.64, 15.35, 21.63], [-2.5, 3.31, 21.57], [-0.97, 11.35, 21.65], [-3.41, 13.55, 21.73], [-1.72, 1.22, 21.76], [-9.53, 8.32, 22.9], [-4.68, 6.41, 23.16], [-6.86, 6.2, 23.1], [-3.3, 10.7, 23.31], [-1.43, 4.1, 23.22], [-7.36, 8.22, 23.37], [-2.7, 5.75, 23.87], [0.97, 10.58, 23.5], [-1.19, 10.39, 23.48], [3.5, 8.82, 24.02], [-0.41, 12.36, 46.9], [-1.53, 1.76, 46.15], [-1.54, 6.0, 46.1], [-0.22, 7.95, 46.73], [2.46, 6.06, 44.6], [-4.93, 3.88, 44.64], [0.99, 8.05, 44.59], [2.45, 10.05, 44.42], [-0.47, 8.13, 42.57], [3.98, 5.94, 42.44], [-1.95, 1.77, 42.45], [-0.45, 12.12, 42.41], [2.46, 10.21, 40.49], [1.0, 8.02, 40.4], [-4.92, 3.84, 40.4], [2.47, 5.84, 40.32], [-0.49, 12.28, 38.42], [-1.95, 10.1, 38.34], [3.95, 5.92, 38.33], [-0.49, 7.91, 38.25], [2.46, 6.0, 36.35], [-4.91, 3.81, 36.27], [0.99, 7.99, 36.27], [2.47, 9.99, 36.18], [-0.49, 8.07, 34.29], [3.96, 5.88, 34.2], [-1.96, 10.07, 34.2], [-0.49, 12.06, 34.11], [2.46, 10.14, 32.22], [1.0, 7.96, 32.14], [-4.92, 3.78, 32.13], [-3.44, 5.78, 32.05], [-0.39, 12.2, 30.07], [-2.03, 1.71, 29.96], [3.94, 5.89, 30.08], [-0.47, 7.84, 29.97], [2.45, 5.94, 28.08], [-4.83, 3.66, 27.82], [1.02, 7.99, 27.98], [2.57, 9.86, 27.64], [-0.34, 8.13, 25.94], [-1.88, 5.97, 25.87], [4.13, 9.6, 25.51], [-0.73, 12.09, 25.84], [-6.33, 12.36, 46.9], [-1.53, 10.12, 46.15], [-7.45, 6.0, 46.1], [-6.13, 7.95, 46.73], [-3.45, 6.06, 44.6], [-4.93, 12.24, 44.64], [-4.92, 8.05, 44.59], [-3.46, 10.05, 44.42], [-6.39, 8.13, 42.57], [-1.93, 5.94, 42.44], [-1.95, 10.13, 42.45], [-6.36, 12.12, 42.41], [-3.45, 10.21, 40.49], [-4.91, 8.02, 40.4], [-4.92, 12.2, 40.4], [-3.44, 5.84, 40.32], [-6.4, 12.28, 38.42], [-7.87, 10.1, 38.34], [-1.96, 5.92, 38.33], [-6.4, 7.91, 38.25], [-3.45, 6.0, 36.35], [-4.91, 12.17, 36.27], [-4.92, 7.99, 36.27], [-3.44, 9.99, 36.18], [-6.4, 8.07, 34.29], [-1.95, 5.88, 34.2], [-7.88, 10.07, 34.2], [-6.4, 12.06, 34.11], [-3.45, 10.14, 32.22], [-4.91, 7.96, 32.14], [-4.92, 12.14, 32.13], [-3.44, 14.14, 32.05], [-6.45, 12.23, 30.21], [-1.88, 10.04, 30.16], [-1.96, 5.84, 30.04], [-6.43, 7.85, 30.03], [-3.43, 5.9, 28.01], [-4.93, 12.11, 28.1], [-4.95, 7.84, 28.08], [-3.56, 9.88, 28.12], [-6.3, 8.02, 26.11], [-7.69, 5.95, 26.61], [-1.69, 10.03, 26.67], [-6.11, 12.09, 25.8], [-0.41, 4.0, 46.9], [-7.45, 10.12, 46.15], [-7.45, 14.36, 46.1], [-6.13, 16.31, 46.73], [-3.45, 14.42, 44.6], [0.98, 3.88, 44.64], [-10.83, 8.05, 44.59], [-9.37, 10.05, 44.42], [5.44, 8.13, 42.57], [-7.84, 5.94, 42.44], [-7.87, 10.13, 42.45], [-0.45, 3.76, 42.41], [-9.36, 10.21, 40.49], [-10.82, 8.02, 40.4], [0.99, 3.84, 40.4], [-3.44, 14.2, 40.32], [-0.49, 3.92, 38.42], [-1.95, 1.74, 38.34], [-7.88, 5.92, 38.33], [5.42, 7.91, 38.25], [-3.45, 14.36, 36.35], [1.0, 3.81, 36.27], [-10.83, 7.99, 36.27], [-9.36, 9.99, 36.18], [5.42, 8.07, 34.29], [-7.87, 5.88, 34.2], [-1.96, 1.71, 34.2], [-0.49, 3.7, 34.11], [-9.36, 10.14, 32.22], [-10.82, 7.96, 32.14], [0.99, 3.78, 32.13], [2.47, 5.78, 32.05], [-0.49, 3.86, 30.14], [-7.9, 10.05, 30.04], [-7.81, 5.82, 30.16], [5.39, 7.91, 29.98], [-3.58, 14.34, 28.37], [0.93, 3.74, 27.94], [-10.8, 8.06, 28.05], [-9.3, 10.03, 27.82], [-5.89, 16.36, 25.85], [-7.33, 14.28, 26.49], [-7.62, 10.17, 25.94], [-0.53, 3.57, 25.78]], "relaxed_positions_A": [[1.67, 4.94, 6.93], [5.23, 7.74, 6.86], [-6.86, 9.11, 6.86], [-8.02, 13.32, 6.94], [-7.61, 11.17, 7.13], [-1.71, 7.02, 7.15], [-5.55, 11.52, 7.25], [1.95, 2.93, 7.2], [-0.44, 5.33, 7.03], [-4.77, 9.49, 7.31], [-0.74, 8.27, 8.47], [4.24, 6.38, 8.44], [1.95, 6.17, 8.6], [-0.46, 2.19, 8.76], [-4.39, 12.5, 8.69], [-7.42, 8.33, 8.77], [-5.45, 14.47, 8.87], [-7.92, 10.46, 9.12], [-10.19, 10.31, 9.07], [-5.26, 8.45, 9.13], [-1.29, 7.15, 10.43], [-5.45, 11.51, 10.48], [-7.87, 13.8, 10.45], [-0.45, 5.08, 10.57], [1.68, 5.51, 10.67], [-4.26, 9.69, 10.64], [1.97, 3.37, 10.73], [0.81, 7.6, 10.82], [-11.0, 9.11, 10.83], [-7.57, 11.65, 10.88], [3.79, 8.36, 12.16], [-4.63, 12.68, 12.24], [-2.25, 6.5, 12.24], [-8.16, 10.13, 12.39], [4.43, 6.27, 12.48], [1.48, 2.09, 12.48], [-0.7, 2.41, 12.56], [2.25, 6.04, 12.71], [1.67, 8.22, 12.72], [-6.74, 12.55, 12.8], [-4.24, 9.27, 14.05], [2.12, 3.41, 14.12], [-0.83, 4.95, 14.13], [-10.85, 9.18, 14.21], [-1.67, 7.04, 14.29], [-7.59, 11.22, 14.29], [0.45, 7.46, 14.36], [4.94, 7.13, 14.44], [-6.36, 9.41, 14.45], [1.28, 5.36, 14.53], [-6.62, 12.45, 15.78], [1.28, 2.23, 15.86], [-3.93, 10.41, 15.86], [2.51, 6.41, 16.01], [-7.39, 8.36, 16.1], [-1.48, 4.18, 16.1], [-8.42, 10.31, 16.18], [-1.98, 6.31, 16.33], [-7.19, 14.49, 16.34], [0.7, 4.27, 16.42], [-7.19, 11.36, 17.67], [0.45, 7.31, 17.74], [-10.85, 9.59, 17.75], [-6.36, 9.26, 17.83], [-4.24, 9.68, 17.91], [1.67, 5.5, 17.91], [4.94, 7.54, 17.98], [-5.08, 11.78, 18.06], [-8.04, 13.31, 18.07], [-1.67, 7.45, 18.15], [0.87, 4.17, 19.45], [-7.6, 8.5, 19.49], [-8.17, 10.73, 19.49], [-5.23, 14.3, 19.64], [-10.36, 10.42, 19.76], [-7.4, 14.64, 19.7], [2.25, 6.58, 19.8], [-3.66, 10.21, 19.94], [-1.25, 4.06, 19.91], [-9.72, 8.35, 20.0], [1.72, 5.14, 21.37], [5.0, 7.63, 21.41], [-6.85, 9.21, 21.42], [-7.89, 13.39, 21.44], [-7.58, 11.26, 21.46], [-1.64, 7.09, 21.53], [-5.45, 11.61, 21.65], [-9.73, 11.28, 21.81], [-0.45, 5.25, 21.73], [-4.56, 9.55, 21.87], [-0.73, 8.41, 22.83], [4.26, 6.54, 23.05], [2.11, 6.44, 23.0], [-0.41, 2.22, 23.0], [-4.43, 12.52, 23.24], [1.39, 8.45, 23.33], [-5.61, 14.24, 23.17], [-8.21, 10.11, 24.3], [-10.24, 10.12, 23.53], [-5.27, 8.4, 23.42], [-1.29, 13.3, 6.93], [-3.64, 7.74, 6.86], [2.01, 9.11, 6.86], [-5.06, 4.96, 6.94], [1.26, 11.17, 7.13], [-4.66, 15.38, 7.15], [-2.59, 3.16, 7.25], [-1.0, 11.29, 7.2], [-3.39, 13.69, 7.03], [4.1, 9.49, 7.31], [-9.61, 8.27, 8.47], [-4.63, 6.38, 8.44], [-6.92, 6.17, 8.6], [-3.42, 10.55, 8.76], [-1.44, 4.14, 8.69], [1.44, 8.33, 8.77], [-2.49, 6.11, 8.87], [0.95, 10.46, 9.12], [-1.32, 10.31, 9.07], [3.61, 8.45, 9.13], [-4.24, 15.51, 10.43], [-2.5, 3.15, 10.48], [-4.91, 5.44, 10.45], [-3.4, 13.44, 10.57], [-7.19, 5.51, 10.67], [-1.3, 1.33, 10.64], [-0.98, 11.73, 10.73], [-8.06, 7.6, 10.82], [-2.14, 9.11, 10.83], [-4.62, 3.29, 10.88], [-5.08, 8.36, 12.16], [-1.67, 4.32, 12.24], [-5.21, 14.86, 12.24], [0.7, 10.13, 12.39], [-4.43, 6.27, 12.48], [-1.48, 10.45, 12.48], [-3.66, 10.77, 12.56], [-6.62, 6.04, 12.71], [-7.19, 8.22, 12.72], [-3.79, 4.18, 12.8], [-1.28, 0.91, 14.05], [-0.83, 11.77, 14.12], [-3.79, 13.31, 14.13], [-1.98, 9.18, 14.21], [-4.63, 15.4, 14.29], [1.28, 11.22, 14.29], [-8.42, 7.46, 14.36], [-3.93, 7.13, 14.44], [2.51, 9.41, 14.45], [-7.59, 5.36, 14.53], [-3.66, 4.09, 15.78], [-1.67, 10.59, 15.86], [-0.97, 2.05, 15.86], [-6.36, 6.41, 16.01], [1.48, 8.36, 16.1], [-4.43, 12.54, 16.1], [0.45, 10.31, 16.18], [-4.94, 14.68, 16.33], [-4.24, 6.13, 16.34], [-2.25, 12.63, 16.42], [1.67, 11.36, 17.67], [-8.42, 7.31, 17.74], [-1.98, 9.59, 17.75], [2.51, 9.26, 17.83], [-1.28, 1.32, 17.91], [-7.19, 5.5, 17.91], [-3.93, 7.54, 17.98], [-2.12, 3.41, 18.06], [-5.08, 4.95, 18.07], [-10.54, 7.45, 18.15], [-2.14, 12.54, 19.37], [1.27, 8.5, 19.47], [0.69, 10.66, 19.44], [-2.23, 5.95, 19.62], [-1.49, 10.46, 19.69], [-4.42, 6.27, 19.72], [-6.6, 6.62, 19.79], [-0.71, 1.86, 19.93], [-4.23, 12.39, 19.95], [-0.85, 8.35, 20.0], [-7.17, 5.11, 21.29], [-3.73, 7.52, 21.43], [2.1, 9.12, 21.37], [-4.94, 5.03, 21.42], [1.28, 11.25, 21.5], [-4.65, 15.34, 21.58], [-2.5, 3.31, 21.54], [-0.95, 11.35, 21.6], [-3.4, 13.55, 21.69], [-1.72, 1.22, 21.73], [-9.56, 8.33, 22.82], [-4.69, 6.45, 23.11], [-6.87, 6.23, 23.04], [-3.29, 10.69, 23.19], [-1.43, 4.12, 23.16], [-7.39, 8.25, 23.27], [-2.7, 5.77, 23.79], [0.95, 10.55, 23.43], [-1.19, 10.35, 23.41], [3.51, 8.81, 23.94], [-0.42, 12.32, 46.88], [-1.54, 1.73, 46.14], [-1.54, 5.97, 46.09], [-0.23, 7.91, 46.72], [2.46, 6.02, 44.59], [-4.94, 3.85, 44.63], [0.98, 8.01, 44.58], [2.44, 10.02, 44.41], [-0.48, 8.1, 42.55], [3.98, 5.9, 42.43], [-1.96, 1.74, 42.43], [-0.46, 12.08, 42.39], [2.46, 10.17, 40.47], [1.0, 7.99, 40.39], [-4.93, 3.81, 40.39], [2.46, 5.81, 40.3], [-0.5, 12.25, 38.41], [-1.96, 10.06, 38.32], [3.94, 5.89, 38.32], [-0.49, 7.88, 38.23], [2.46, 5.96, 36.34], [-4.92, 3.78, 36.25], [0.98, 7.96, 36.25], [2.46, 9.96, 36.17], [-0.5, 8.04, 34.27], [3.95, 5.85, 34.19], [-1.97, 10.03, 34.18], [-0.49, 12.03, 34.1], [2.46, 10.11, 32.2], [1.0, 7.93, 32.12], [-4.93, 3.75, 32.12], [-3.45, 5.74, 32.03], [-0.39, 12.18, 30.05], [-2.04, 1.68, 29.94], [3.93, 5.86, 30.06], [-0.47, 7.82, 29.95], [2.44, 5.92, 28.05], [-4.83, 3.64, 27.79], [1.01, 7.98, 27.95], [2.59, 9.84, 27.6], [-0.34, 8.11, 25.9], [-1.86, 5.93, 25.83], [4.17, 9.58, 25.42], [-0.72, 12.03, 25.8], [-6.33, 12.32, 46.88], [-1.54, 10.09, 46.14], [-7.46, 5.97, 46.09], [-6.14, 7.91, 46.72], [-3.46, 6.02, 44.59], [-4.94, 12.21, 44.63], [-4.93, 8.01, 44.58], [-3.47, 10.02, 44.41], [-6.39, 8.1, 42.55], [-1.94, 5.9, 42.43], [-1.96, 10.1, 42.43], [-6.37, 12.08, 42.39], [-3.46, 10.17, 40.47], [-4.92, 7.99, 40.39], [-4.93, 12.17, 40.39], [-3.45, 5.81, 40.3], [-6.41, 12.25, 38.41], [-7.87, 10.06, 38.32], [-1.97, 5.89, 38.32], [-6.41, 7.88, 38.23], [-3.46, 5.96, 36.34], [-4.92, 12.14, 36.25], [-4.93, 7.96, 36.25], [-3.45, 9.96, 36.17], [-6.41, 8.04, 34.27], [-1.96, 5.85, 34.19], [-7.88, 10.03, 34.18], [-6.41, 12.03, 34.1], [-3.46, 10.11, 32.2], [-4.92, 7.93, 32.12], [-4.93, 12.11, 32.12], [-3.45, 14.1, 32.03], [-6.44, 12.2, 30.17], [-1.89, 10.02, 30.13], [-1.97, 5.82, 30.02], [-6.45, 7.83, 30.04], [-3.43, 5.88, 27.97], [-4.92, 12.11, 28.05], [-4.98, 7.81, 28.08], [-3.58, 9.86, 28.1], [-6.23, 7.97, 26.05], [-7.66, 5.92, 26.54], [-1.68, 9.98, 26.68], [-6.15, 12.05, 25.74], [-0.42, 3.96, 46.88], [-7.45, 10.09, 46.14], [-7.46, 14.33, 46.09], [-6.14, 16.27, 46.72], [-3.46, 14.38, 44.59], [0.98, 3.85, 44.63], [-10.84, 8.01, 44.58], [-9.38, 10.02, 44.41], [5.43, 8.1, 42.55], [-7.85, 5.9, 42.43], [-7.87, 10.1, 42.43], [-0.46, 3.72, 42.39], [-9.37, 10.17, 40.47], [-10.83, 7.99, 40.39], [0.98, 3.81, 40.39], [-3.45, 14.17, 40.3], [-0.5, 3.89, 38.41], [-1.96, 1.7, 38.32], [-7.88, 5.89, 38.32], [5.42, 7.88, 38.23], [-3.46, 14.32, 36.34], [1.0, 3.78, 36.25], [-10.84, 7.96, 36.25], [-9.36, 9.96, 36.17], [5.41, 8.04, 34.27], [-7.87, 5.85, 34.19], [-1.97, 1.67, 34.18], [-0.49, 3.67, 34.1], [-9.37, 10.11, 32.2], [-10.83, 7.93, 32.12], [0.98, 3.75, 32.12], [2.46, 5.74, 32.03], [-0.5, 3.83, 30.13], [-7.91, 10.03, 30.02], [-7.82, 5.8, 30.13], [5.39, 7.88, 29.97], [-3.57, 14.33, 28.32], [0.93, 3.72, 27.92], [-10.82, 8.03, 28.01], [-9.31, 9.99, 27.8], [-5.88, 16.3, 25.78], [-7.34, 14.24, 26.45], [-7.6, 10.08, 25.94], [-0.51, 3.55, 25.74]], "largest_force_eV_per_A": 0.048}, "notes_on_the_results": {"known_limit": "Where our DFT code holds a lanthanide's 4f shell in the core, it uses pslibrary's PAW files with an added f projector. That projector was set by agreement with VASP, so a repeat in VASP isn't wholly independent. "}, "run_times": ["structure search with the learned potential PET-MAD and D3 (332 atoms): 1,197 s on 16 vCPUs (AMD EPYC).", "r²SCAN+rVV10 potentials and edges of a bulk crystal in our DFT code (40 atoms): 13 s on 16 vCPUs (AMD EPYC).", "HSE06 band edges of a bulk crystal in our DFT code (40 atoms): 102 s on 60 vCPUs (AMD EPYC).", "r²SCAN+rVV10 potentials and edges of a bulk crystal in our DFT code (4 atoms): 4 s on 16 vCPUs (AMD EPYC).", "HSE06 band edges of a bulk crystal in our DFT code (4 atoms): 7 s on 16 vCPUs (AMD EPYC).", "r²SCAN+rVV10 relaxation of a slab in our DFT code, 2 runs (332 atoms): 9,651 to 14,151 s each on 60 vCPUs (Intel Xeon).", "r²SCAN+rVV10 single point of a slab in our DFT code, 2 runs (332 atoms): 4,767 to 4,818 s each on 60 vCPUs (Intel Xeon).", "r²SCAN+rVV10 relaxation of a slab in our DFT code, 2 runs (200 atoms): 2,636 to 3,406 s each on 16 vCPUs (Intel Xeon).", "r²SCAN+rVV10 single point of a slab in our DFT code, 2 runs (200 atoms): 460 to 863 s each on 16 vCPUs (AMD EPYC, Intel Xeon).", "r²SCAN+rVV10 relaxation of a slab in our DFT code (132 atoms): 307 s on 16 vCPUs (Intel Xeon).", "r²SCAN+rVV10 single point of a slab in our DFT code (132 atoms): 127 s on 16 vCPUs (Intel Xeon)."]}